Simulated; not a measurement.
{"reaction": "ZnCl2 + CH3OH → Zn(CH3O)Cl + HCl", "what": "Protolysis in the gas: the CH3O of CH3OH takes the place of Cl on Zn, and that leaves with its H.", "about": "One reaction of two uncharged molecules in the gas. The first is a precursor for atomic layer or chemical vapour deposition, a fragment of one or the product of its earlier exchanges, and the other a co-reactant, etchant, by-product or radical that it may meet. Such reactions run where doses overlap, and are only analogues of those on a surface. The reaction was listed by rule, so the same pair may react faster in another way, and its molecules may never have been made. Each is taken as a monomer, though some, such as BH3 and many of Al's, dimerise. Formulas show which atoms are joined, and no multiple bonds.", "method": {"program": "PySCF 2.15.1, in Gaussian basis sets with density fitting. Elements beyond Kr have scalar-relativistic core potentials, and lighter ones no relativity.", "search": "The learned potential OrbMol-v2 searched each molecule's shapes, conformers and spins. It sought the path from random guesses with the bonds half made, and by drawing the free molecules together, and followed each saddle down on both sides. Isomers of one complex are taken to interconvert freely.", "structures": "The lowest few forms of each molecule and the lowest path's saddles were relaxed in ωB97X-D3(BJ), in def2-TZVP with def2-SVP on C and H. So were that path's intermediates, and the reactants' complex and the deepest one where the potential binds them by over 34 kJ/mol, in one whole spin. That functional also gave the harmonic vibrations (by finite differences), the dipoles, the Mayer bond orders and the Hirshfeld charges, whose free atoms are spherical, spin-restricted Hartree–Fock ones.", "energies": "Single points on those structures in def2-TZVPD, with no counterpoise correction. ωB97M-V is the main method, and each molecule has the spin that is lowest in it. Open shells are unrestricted, and so is a singlet saddle, pair's complex or molecule with a partly filled d shell, where ωB97X-D3(BJ) finds that lower. Those states were tested for stability only in that functional, from which the others start. The d⁰ molecules of Cr, Ru and Os were tested too, unless a doubt says otherwise, but are taken as open shells only where all four functionals prefer that by 8 kJ/mol or more, since exact exchange favours it. Other singlet molecules are restricted and untested. r²SCAN has no exact exchange, and usually puts barriers too low. Spin–orbit coupling is left out, but for the levels of free O, OH and halogen atoms, which are from separate first-order PBE0 runs in our DFT code.", "CCSD(T)": "On restricted Hartree–Fock orbitals with a frozen core, in def2-TZVPP, plus MP2's change on going to def2-QZVPP. It isn't extrapolated to a complete basis. Transition metals' outer s and p shells, and the d shells of Ga to Br and In to I, are correlated in these valence bases with no counterpoise correction, which overbinds their saddles and complexes (by up to 26 kJ/mol, or 39%, in a few tests in MP2).", "thermal_terms": "Ideal gases at 1 bar, of rigid rotors with unscaled harmonic vibrations, each in one conformer. The entropy of modes under about 100 cm⁻¹ is damped by Grimme's formula. All the methods share these terms.", "rates": "Transition-state theory from the free reactants over each saddle, with Eckart's tunnelling. That is in series with their meeting, as hard spheres 5 Å across, and with the products' parting, by detailed balance with such a meeting (or for a single product, with its falling apart at kT/h). They're forward rates, in the limit of high pressure, with any complex in a steady state. An error of 10 kJ/mol changes one eightfold at 300 °C. The shared entropies' error can be tenfold too, and isn't in the spread."}, "known_errors": ["Against measurements on small molecules, ωB97M-V missed three of our five marks. Its reaction enthalpies are off by 7 kJ/mol on average (8%) in 27 cases with no transition metal, which passed, and by 20 (24%) in 14 with one, which missed. Its 16 rates of abstraction are off threefold on average, which passed. Its 12 other rates are off twentyfold, and their changes between like cases by 106%, which missed. The worst are its only two of transition metals: Ti(NMe2)4 with NH3 is ten million times too slow, for no known reason, and Fe(CO)4 with H2, which changes spin, 20,000 times too fast. Its 20 activation energies are off by 7 kJ/mol (42%), which missed. In that order CCSD(T), which lacks that Ti case, is off by 6%, 16%, elevenfold, eightfold and 21%. Four more cases have no calculated rate. Nearly all the rates are of silanes and germanes, and none is of Mo, W, Ru, Rh or Ir, nor of an exchange between centres, a silylation, an addition to an oxo or a transfer of O.", "In 47 random cases with a rate, most of them small, a separate search from other random starts gave one over ten times higher in 1 (2%), by 300,000 times, and over ten times lower in 2.", "DFT refines only the potential's lowest saddle for a stage, unless that fails. "], "molecules": {"ZnCl2": {"spin": "singlet", "reacting_bonds": ["Zn–Cl 2.08 Å, order 1.10"], "charges_e": ["Zn +0.56"], "dipole_D": 0.03, "symmetry_number": 2}, "CH3OH": {"spin": "singlet", "reacting_bonds": ["H–O 0.96 Å, order 0.98"], "dipole_D": 1.78, "symmetry_number": 1}, "Zn(CH3O)Cl": {"spin": "singlet", "reacting_bonds": ["Zn–O 1.76 Å, order 0.98"], "charges_e": ["Zn +0.60"], "dipole_D": 1.61, "symmetry_number": 1}, "HCl": {"spin": "singlet", "reacting_bonds": ["H–Cl 1.28 Å, order 0.99"], "dipole_D": 1.26, "symmetry_number": 1}}, "reaction_enthalpy_at_298_K_kJ_mol": {"ωB97M-V": 94.3, "PW6B95-D3(BJ)": 95.6, "PBE0-D3(BJ)": 96.4, "r²SCAN-D4": 89.9, "CCSD(T)": 90.5, "range": "6.5 kJ/mol, 7% of their mean size", "signs": "agree"}, "of_which_zero_point_kJ_mol": -11.7, "reaction_entropy_at_298_K_J_mol_K": 4.4, "ωB97M-V_reaction_free_energy_at_1_bar_kJ_mol": {"100 °C": 92.8, "200 °C": 92.6, "300 °C": 92.3, "400 °C": 92.0}, "paths": [{"whole_spin": "singlet", "tries": 64, "path": "The lowest found. A lower one may exist.", "stages": [{"no_barrier": "On the potential the free products can fall together into the reactants' complex with no barrier. ωB97X-D3(BJ) single points at 21 places on that approach, from +1 to -187 kJ/mol over those molecules in their lowest spins, show none over 4 kJ/mol, though one between two of them wouldn't show, and that functional and basis tend to bind more than ωB97M-V does."}], "lowest_complexes_found": [{"what": "the reactants' complex", "enthalpy_over_the_free_reactants_at_298_K_kJ_mol": {"ωB97M-V": -72.1, "PW6B95-D3(BJ)": -67.3, "PBE0-D3(BJ)": -69.7, "r²SCAN-D4": -74.4, "range": "7.1 kJ/mol, 10% of their mean size", "signs": "agree"}, "entropy_at_298_K_J_mol_K": -116.9, "parting": ["Zn–Cl 2.13 Å, order 1.01", "H–O 0.97 Å, order 0.95"], "forming": ["Zn–O 2.09 Å, order 0.27", "H–Cl 3.12 Å, order 0.00"], "charge_on_the_first_reactants_atoms_e": -0.19}]}], "rates": {"no_saddle": "The methods enter only by the reaction's free energy, so their agreement says nothing of the rate's error.", "°C": [100, 200, 300, 400], "log10_rate_constant_cm3_per_molecule_and_s": {"ωB97M-V": [-22.4, -19.6, -17.7, -16.4], "PW6B95-D3(BJ)": [-22.6, -19.7, -17.8, -16.5], "PBE0-D3(BJ)": [-22.7, -19.8, -17.9, -16.6], "r²SCAN-D4": [-21.8, -19.1, -17.3, -16.1], "CCSD(T)": [-21.9, -19.1, -17.4, -16.1], "range": [0.9, 0.7, 0.6, 0.5]}, "ωB97M-V_log10_chance_per_collision": [-13.0, -10.2, -8.4, -7.2], "ωB97M-V_limited_at_300_°C_by": "the products' parting, so this is only a ceiling, and the need to line up can make the real rate far lower"}, "run_times": ["search over shapes, conformers and spins, with the learned potential OrbMol-v2, 4 runs (2 to 7 atoms): 10 to 26 s each on 4 vCPUs (AMD EPYC, Intel Xeon).", "ωB97X-D3(BJ) relaxations and vibrations, and single points in four functionals, in PySCF, 4 runs (2 to 7 atoms): 8 to 183 s each on 4 vCPUs (AMD EPYC, Intel Xeon).", "search for a reaction's path, with the learned potential OrbMol-v2 (9 atoms): 204 s on 16 vCPUs (AMD EPYC).", "ωB97X-D3(BJ) single points along a path, in PySCF (9 atoms): 167 s on 8 vCPUs (AMD EPYC).", "ωB97X-D3(BJ) relaxation of a complex, its vibrations, and single points in four functionals, in PySCF (9 atoms): 237 s on 8 vCPUs (AMD EPYC).", "CCSD(T) in a triple-zeta basis, and MP2 in that and a quadruple-zeta one, in PySCF, 3 runs (2 to 6 atoms): 4 to 117 s each on 4 vCPUs (AMD EPYC, Intel Xeon).", "CCSD(T) in a triple-zeta basis, and MP2 in that and a quadruple-zeta one, in PySCF (7 atoms): 342 s on 8 vCPUs (AMD EPYC)."]}